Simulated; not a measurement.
{"formula": "SiSe2", "space_group": "P2_1/c", "property": "infrared spectrum", "method": {"name": "r²SCAN+rVV10, from the harmonic vibrations at Γ and the Born charges, with the response to a field in r²SCAN", "program": "dft", "known_error": "In our tests of r²SCAN on 200 measured infrared and Raman lines of 41 crystals, half of the frequencies were within 1.6% and nine in ten within 7%, soft ones worst, but no intensity was compared with a measurement."}, "notes": ["By symmetry, the optical modes are 9Ag + 9Bg, seen in Raman spectra alone; and 8Au + 7Bu, seen in infrared spectra alone.", "Only a few kinds of bond are examined in naming a mode's motion, so it may also stretch others.", "The lines are at their harmonic, transverse frequencies. Stability away from Γ wasn't calculated. Intensities are areas, averaged over directions and for a mole of the formula as it's written. A relative one has the largest as 100, and is null where symmetry forbids the line. Brackets give the direction of the field that is absorbed. Only the main shares of the kinetic energy are given.", "The remaining notes are on the crystal's structure and ground state.", "A crystal with this formula and space group has been made, but this one began from another, predicted structure, and needn't have the same arrangement of atoms.", "The gap in r²SCAN+rVV10 is typically 20 to 30% too narrow, by our tests."], "caution": "Some of these results are doubtful; see the notes after them.", "values": {"infrared_active_lines": 15, "strongest_line_cm-1": 370, "its_intensity_km_per_mol": 309, "total_intensity_km_per_mol": 817, "highest_polar_longitudinal_frequency_cm-1": 495, "lines": [{"frequency_cm-1": 53, "symmetry": "Ag", "relative_intensity": null, "raman_active": true, "kinetic_energy": "Se 91%"}, {"frequency_cm-1": 60, "symmetry": "Bg", "relative_intensity": null, "raman_active": true, "kinetic_energy": "Se 100%"}, {"frequency_cm-1": 69, "symmetry": "Au (∥ b)", "relative_intensity": 0, "raman_active": false, "kinetic_energy": "Se 97%"}, {"frequency_cm-1": 72, "symmetry": "Bu (⊥ b)", "relative_intensity": 0, "raman_active": false, "kinetic_energy": "Se 94%"}, {"frequency_cm-1": 73, "symmetry": "Ag", "relative_intensity": null, "raman_active": true, "kinetic_energy": "Se 97%"}, {"frequency_cm-1": 78, "symmetry": "Au (∥ b)", "relative_intensity": 0, "raman_active": false, "kinetic_energy": "Se 81%, Si 19%"}, {"frequency_cm-1": 90, "symmetry": "Bg", "relative_intensity": null, "raman_active": true, "kinetic_energy": "Se 90%"}, {"frequency_cm-1": 93, "symmetry": "Ag", "relative_intensity": null, "raman_active": true, "kinetic_energy": "Se 85%, Si 15%"}, {"frequency_cm-1": 99, "symmetry": "Au (∥ b)", "relative_intensity": 0, "raman_active": false, "kinetic_energy": "Se 96%"}, {"frequency_cm-1": 109, "symmetry": "Bg", "relative_intensity": null, "raman_active": true, "kinetic_energy": "Se 94%"}, {"frequency_cm-1": 112, "symmetry": "Bu (⊥ b)", "relative_intensity": 0, "raman_active": false, "kinetic_energy": "Se 89%"}, {"frequency_cm-1": 126, "symmetry": "Ag", "relative_intensity": null, "raman_active": true, "kinetic_energy": "Se 87%"}, {"frequency_cm-1": 136, "symmetry": "Bu (⊥ b)", "relative_intensity": 2, "raman_active": false, "kinetic_energy": "Se 89%"}, {"frequency_cm-1": 146, "symmetry": "Bg", "relative_intensity": null, "raman_active": true, "kinetic_energy": "Se 86%"}, {"frequency_cm-1": 157, "symmetry": "Ag", "relative_intensity": null, "raman_active": true, "kinetic_energy": "Se 87%"}, {"frequency_cm-1": 169, "symmetry": "Au (∥ b)", "relative_intensity": 0, "raman_active": false, "kinetic_energy": "Se 89%"}, {"frequency_cm-1": 183, "symmetry": "Bg", "relative_intensity": null, "raman_active": true, "kinetic_energy": "Se 89%"}, {"frequency_cm-1": 201, "symmetry": "Bu (⊥ b)", "relative_intensity": 0, "raman_active": false, "kinetic_energy": "Se 100%"}, {"frequency_cm-1": 218, "symmetry": "Au (∥ b)", "relative_intensity": 1, "raman_active": false, "kinetic_energy": "Se 98%"}, {"frequency_cm-1": 233, "symmetry": "Ag", "relative_intensity": null, "raman_active": true, "kinetic_energy": "Se 99%"}, {"frequency_cm-1": 238, "symmetry": "Bg", "relative_intensity": null, "raman_active": true, "kinetic_energy": "Se 100%"}, {"frequency_cm-1": 344, "symmetry": "Ag", "relative_intensity": null, "raman_active": true, "kinetic_energy": "Si 78%, Se 22%", "motion": "stretches Si–Se"}, {"frequency_cm-1": 356, "symmetry": "Bg", "relative_intensity": null, "raman_active": true, "kinetic_energy": "Si 84%, Se 16%", "motion": "stretches Si–Se"}, {"frequency_cm-1": 370, "symmetry": "Bu (⊥ b)", "relative_intensity": 100, "raman_active": false, "kinetic_energy": "Si 76%, Se 24%", "motion": "stretches Si–Se"}, {"frequency_cm-1": 375, "symmetry": "Ag", "relative_intensity": null, "raman_active": true, "kinetic_energy": "Si 80%, Se 20%", "motion": "stretches Si–Se"}, {"frequency_cm-1": 383, "symmetry": "Au (∥ b)", "relative_intensity": 100, "raman_active": false, "kinetic_energy": "Si 82%, Se 18%", "motion": "stretches Si–Se"}, {"frequency_cm-1": 426, "symmetry": "Au (∥ b)", "relative_intensity": 10, "raman_active": false, "kinetic_energy": "Si 85%", "motion": "stretches Si–Se"}, {"frequency_cm-1": 438, "symmetry": "Bu (⊥ b)", "relative_intensity": 7, "raman_active": false, "kinetic_energy": "Si 84%, Se 16%", "motion": "stretches Si–Se"}, {"frequency_cm-1": 440, "symmetry": "Bg", "relative_intensity": null, "raman_active": true, "kinetic_energy": "Si 88%", "motion": "stretches Si–Se"}, {"frequency_cm-1": 462, "symmetry": "Au (∥ b)", "relative_intensity": 11, "raman_active": false, "kinetic_energy": "Si 80%, Se 20%", "motion": "stretches Si–Se"}, {"frequency_cm-1": 469, "symmetry": "Bg", "relative_intensity": null, "raman_active": true, "kinetic_energy": "Si 86%", "motion": "stretches Si–Se"}, {"frequency_cm-1": 479, "symmetry": "Ag", "relative_intensity": null, "raman_active": true, "kinetic_energy": "Si 88%", "motion": "stretches Si–Se"}, {"frequency_cm-1": 481, "symmetry": "Bu (⊥ b)", "relative_intensity": 32, "raman_active": false, "kinetic_energy": "Si 81%, Se 19%", "motion": "stretches Si–Se"}]}, "structure": {"cell": {"a": 6.453, "b": 8.231, "c": 6.161, "beta": 102.83}, "sites": [["Si", "4e", 0.1232, 0.1351, 0.1182], ["Se", "4e", 0.236, 0.6093, 0.509], ["Se", "4e", 0.2567, 0.1354, 0.4944]], "relaxed_in": "r²SCAN+rVV10", "starting_structure": "a guess, made by putting other elements into another crystal's structure, and relaxing or resizing it with learned potentials"}, "ground_state": {"method": "r²SCAN+rVV10", "program": "dft", "energy_above_hull_meV_per_atom": 0, "magnetic_order": "none"}, "notes_on_the_results": {"notes": ["The second strongest line, at 383 cm⁻¹, is 100% as strong as the strongest, so a small error could make them change places.", "The Born charges, as means over directions and each element's atoms, are 2.31 for Si and −1.16 for Se. A line's dipole needn't follow from the mean Born charges, since their principal values run from 1.03 to 3.17 for Si and from −2.34 to −0.42 for Se."]}, "run_times": {"this_property": ["r²SCAN+rVV10 finite-difference Γ-point phonons with their ground state (12 atoms, 60 k-points): 89 s on 16 vCPUs (AMD EPYC).", "r²SCAN DFPT permittivity and Born charges with their ground state (12 atoms, 60 k-points, further k-points of its own for the field's response): 44 s on 16 vCPUs (AMD EPYC).", "Together these used 35 vCPU-minutes."]}}